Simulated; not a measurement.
{"property": "binding of a point defect to a dislocation", "host": "W", "host_structure": "bcc", "dislocation": "1/2⟨111⟩ screw dislocation", "burgers_vector": "1/2⟨111⟩, 2.73 Å long", "line": "⟨111⟩", "defect": "Ag in place of W", "series": ["Substitutes for W, and its vacancy, at the 1/2⟨111⟩ screw dislocation in W, by defect", "Ag in place of W at the dislocations of W, by dislocation", "Substitutional Ag at the 1/2⟨111⟩ screw dislocation in bcc elements, by host"], "definition": "The defect's energy in the perfect crystal less that at its best place found at the core, each over the same cell without it, so that a positive value means attraction. The defect is defined by the atoms added and removed, and may take any shape.", "cell": "A periodic cell of 693 atoms, 8.2 Å long along the line, has two straight dislocations of opposite sign. Each lies 24 Å from the nearest other, and the cell was strained to cancel its mean normal stresses across the line, which leaves shear stresses of up to 0.2 GPa. One dislocation takes the defect.", "method": "Plane-wave PAW DFT in our DFT code, at 0 K, with no vibrations or spin–orbit coupling. Every run has a cutoff of 330 eV (the middle of its fade, and below the program's default for many elements), with our DFT code's larger frozen core for W, and Gaussian smearing of 0.25 eV. PBEsol relaxed the structures, at its own lattice. The values in r²SCAN and RPBE are single points on those, scaled to each one's own volume. Each supercell's energy follows our DFT code's search for lower electronic states, magnetic ones included. The reference is a perfect supercell of 216 atoms with the same length along the line. Forces are under 0.02 eV/Å, with the atoms over 11 Å across the line from the defect held, on a 1×1×2 k-mesh that is shifted by a quarter step. Half-shifted meshes of 2×2×8 and 3×3×8 in the two cells, run from the same moments with no new search, change PBEsol's binding by -0.04 eV, which is added to each method's value. They also decide between places within 0.08 eV.", "search": "At the core the learned potential PET-MAD made 22 relaxations, from unlike sites and from random leaps. DFT relaxed 4 structures: the lowest of those and some sites picked for their strain or bonding. The perfect crystal was searched likewise, with 1 in DFT.", "known_errors": "This kind of calculation narrowly missed its check against measurements. r²SCAN gave 9 of 13 bindings within a factor of 1.5 (median error 18%), while H in Al, N in Fe, O in Ta and Ag in Al were 36 to 70% too weak. Differences between like cases had 13 of 16 signs right, but a median error of 53%, where 50% was allowed. That covers only the hosts Al, Fe, Ni, Cu, Ag, Ta and W. In a test with embedded-atom potentials, this cell bound a vacancy 0% more strongly in W and 6% more strongly in Fe than a cell over twice as wide. In 5 DFT repeats, a line at least half as long again changed the binding by 0.015 eV (3%) on average. In 11 random cases, a search twice as wide and from another seed changed none by over 0.03 eV (3%). On nine bindings in Al, Cu, Mo and W, eight of them in smaller cells, r²SCAN in VASP differed by 0.012 eV (2%) on average, and by at most 0.035 eV (9%). On 27 in Al, Nb and Ta it differed by 0.029 eV (4%) on average, and most for Fe, whose moments differed too: by 0.12 eV (14%) in Ta, and by 0.23 eV in Nb, where our DFT code found no binding. In 58 tests of r²SCAN, PBEsol and RPBE on small cells, these settings gave forces within 0.5% of those at 600 eV with the default cores.", "binding_energy_eV": {"PBEsol": 1.04, "r²SCAN": 1.07, "RPBE": 0.97}, "agreement": "All find attraction. They span 0.10 eV, or 10% of their mean size.", "by_place": {"about": "PBEsol's binding at each unlike place that it relaxed, on the relaxations' mesh, plus the finer meshes' change of the best place's binding. So the other rows can be 0.1 eV off.", "columns": ["x from the core's middle (Å)", "y", "the clean site's volume (% over the crystal's)", "nearest atoms", "binding (eV)"], "rows": [[0.0, 1.5, 3.4, "12 W at 2.70–3.31 Å", 1.04], [2.7, 1.5, 1.4, "12 W at 2.70–3.16 Å", 0.74], [-14.2, -9.7, 0.1, "14 W at 2.77–3.15 Å", 0.04], [-12.9, -12.0, 0.1, "14 W at 2.77–3.14 Å", 0.04, "between the dislocations"]]}, "structures_in_PBEsol": {"about": "Of the main states. Atoms are given in Å from the guest, with z along the line, and at the core y normal to {110}. The crystal's nearest neighbours are 2.73 Å apart. A Löwdin charge depends on its basis, and suits only a comparison of the two places.", "clean_core": {"atoms_unlike_the_crystal's_by_common_neighbour_analysis_in_2.73_ang_of_line": {"other": 3}}, "at_the_core": {"ang_from_the_core's_middle": 1.5, "clean_site's_Voronoi_volume_percent_over_the_crystal's": 3.4, "nearest_atoms": "12 W at 2.70–3.31 Å", "ang_off_its_site": 0.06, "host_atoms_that_moved_over_0.3_bonds": 0, "Lowdin_charge_e": 0.6, "moment_added_to_the_cell_muB": 0.0, "atoms": ["Ag 0.00 0.00 0.00", "W -2.66 -0.06 -0.41", "W 2.68 -0.06 0.30", "W 1.32 -2.30 0.83", "W -0.07 -0.03 2.79", "W 0.07 -0.04 -2.79", "W -1.35 2.18 1.09", "W -1.30 -2.30 -0.92", "W 1.36 2.17 -1.17", "W 1.28 2.14 1.57", "W -1.27 2.15 -1.65", "W -1.31 -2.33 1.83", "W 1.33 -2.34 -1.93", "W -2.67 -0.07 2.32", "W 2.69 -0.07 -2.42", "W 2.62 -0.07 3.05", "W -2.60 -0.06 -3.15"]}, "in_the_perfect_crystal": {"nearest_atoms": "14 W at 2.77–3.13 Å", "ang_off_its_site": 0.0, "host_atoms_that_moved_over_0.3_bonds": 0, "Lowdin_charge_e": 0.62, "moment_added_to_the_cell_muB": 0.0, "atoms": ["Ag 0.00 0.00 0.00", "W 0.00 0.00 -2.77", "W 0.00 0.00 2.77", "W -1.31 -2.26 0.93", "W -2.62 0.00 -0.92", "W 1.31 -2.27 -0.92", "W 2.62 0.00 0.92", "W 1.31 2.27 -0.92", "W -1.31 2.27 0.92", "W 1.28 -2.21 1.81", "W -1.28 -2.21 -1.81", "W -1.28 2.21 -1.81", "W 2.56 0.00 -1.81", "W -2.56 0.00 1.81", "W 1.28 2.22 1.81"]}}, "run_times": ["PBEsol relaxation of the host alone in the dipole's cell, with a search for lower electronic states, in our DFT code (693 atoms): 180 s on one H200.", "a search of a defect's sites and shapes, with the learned potential PET-MAD, 2 runs (216 to 693 atoms): 90 to 136 s each on 16 vCPUs (AMD EPYC).", "PBEsol relaxation of the defect in the dipole's cell, with a search for lower electronic states, in our DFT code, 4 runs (693 atoms): 166 to 178 s each on one H100.", "PBEsol single point of the host alone in the dipole's cell, on a finer mesh, in our DFT code (693 atoms): 131 s on one H100.", "PBEsol single point of the defect in the dipole's cell, on a finer mesh, in our DFT code (693 atoms): 137 s on one H100.", "r²SCAN single point of the defect in the dipole's cell, with a search for lower electronic states, in our DFT code (693 atoms): 252 s on one H100.", "r²SCAN single point of the host alone in the dipole's cell, with a search for lower electronic states, in our DFT code (693 atoms): 254 s on one H200.", "RPBE single point of the defect in the dipole's cell, with a search for lower electronic states, in our DFT code (693 atoms): 145 s on one H100.", "RPBE single point of the host alone in the dipole's cell, with a search for lower electronic states, in our DFT code (693 atoms): 140 s on one H200.", "PBEsol relaxation of the host alone in the perfect supercell, with a search for lower electronic states, in our DFT code (216 atoms): 1,036 s on 8 vCPUs (AMD EPYC).", "PBEsol relaxation of the defect in the perfect supercell, with a search for lower electronic states, in our DFT code (216 atoms): 1,739 s on 8 vCPUs (AMD EPYC).", "PBEsol single point of the host alone in the perfect supercell, on a finer mesh, in our DFT code (216 atoms): 25 s on one H200.", "PBEsol single point of the defect in the perfect supercell, on a finer mesh, in our DFT code (216 atoms): 26 s on one H100.", "r²SCAN single point of the defect in the perfect supercell, with a search for lower electronic states, in our DFT code (216 atoms): 2,293 s on 8 vCPUs (AMD EPYC).", "r²SCAN single point of the host alone in the perfect supercell, with a search for lower electronic states, in our DFT code (216 atoms): 1,299 s on 8 vCPUs (AMD EPYC).", "RPBE single point of the defect in the perfect supercell, with a search for lower electronic states, in our DFT code (216 atoms): 1,516 s on 8 vCPUs (AMD EPYC).", "RPBE single point of the host alone in the perfect supercell, with a search for lower electronic states, in our DFT code (216 atoms): 767 s on 8 vCPUs (AMD EPYC)."]}